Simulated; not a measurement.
{"reaction": "RhCl(PF3) + SiH2Cl2 → RhH(SiHCl2)Cl(PF3)", "what": "Oxidative addition in the gas: the metal inserts into the Si–H bond of SiH2Cl2.", "about": "One reaction of two uncharged molecules in the gas. The first is a precursor for atomic layer or chemical vapour deposition, a fragment of one or the product of its earlier exchanges, and the other a co-reactant, etchant, by-product or radical that it may meet. Such reactions run where doses overlap, and are only analogues of those on a surface. The reaction was listed by rule, so the same pair may react faster in another way, and its molecules may never have been made. Each is taken as a monomer, though some, such as BH3 and many of Al's, dimerise. Formulas show which atoms are joined, and no multiple bonds.", "method": {"program": "PySCF 2.15.1, in Gaussian basis sets with density fitting. Elements beyond Kr have scalar-relativistic core potentials, and lighter ones no relativity.", "search": "The learned potential OrbMol-v2 searched each molecule's shapes, conformers and spins. It sought the path from random guesses with the bonds half made, and by drawing the free molecules together, and followed each saddle down on both sides. Isomers of one complex are taken to interconvert freely.", "structures": "The lowest few forms of each molecule and the lowest path's saddles were relaxed in ωB97X-D3(BJ), in def2-TZVP with def2-SVP on C and H. So were that path's intermediates, and the reactants' complex and the deepest one where the potential binds them by over 34 kJ/mol, in one whole spin. That functional also gave the harmonic vibrations (by finite differences), the dipoles, the Mayer bond orders and the Hirshfeld charges, whose free atoms are spherical, spin-restricted Hartree–Fock ones.", "energies": "Single points on those structures in def2-TZVPD, with no counterpoise correction. ωB97M-V is the main method, and each molecule has the spin that is lowest in it. Open shells are unrestricted, and so is a singlet saddle, pair's complex or molecule with a partly filled d shell, where ωB97X-D3(BJ) finds that lower. Those states were tested for stability only in that functional, from which the others start. The d⁰ molecules of Cr, Ru and Os were tested too, unless a doubt says otherwise, but are taken as open shells only where all four functionals prefer that by 8 kJ/mol or more, since exact exchange favours it. Other singlet molecules are restricted and untested. r²SCAN has no exact exchange, and usually puts barriers too low. Spin–orbit coupling is left out, but for the levels of free O, OH and halogen atoms, which are from separate first-order PBE0 runs in our DFT code.", "CCSD(T)": "On restricted Hartree–Fock orbitals with a frozen core, in def2-TZVPP, plus MP2's change on going to def2-QZVPP. It isn't extrapolated to a complete basis. Transition metals' outer s and p shells, and the d shells of Ga to Br and In to I, are correlated in these valence bases with no counterpoise correction, which overbinds their saddles and complexes (by up to 26 kJ/mol, or 39%, in a few tests in MP2).", "thermal_terms": "Ideal gases at 1 bar, of rigid rotors with unscaled harmonic vibrations, each in one conformer. The entropy of modes under about 100 cm⁻¹ is damped by Grimme's formula. All the methods share these terms.", "rates": "Transition-state theory from the free reactants over each saddle, with Eckart's tunnelling. That is in series with their meeting, as hard spheres 5 Å across, and with the products' parting, by detailed balance with such a meeting (or for a single product, with its falling apart at kT/h). They're forward rates, in the limit of high pressure, with any complex in a steady state. An error of 10 kJ/mol changes one eightfold at 300 °C. The shared entropies' error can be tenfold too, and isn't in the spread."}, "known_errors": ["Against measurements on small molecules, ωB97M-V missed three of our five marks. Its reaction enthalpies are off by 7 kJ/mol on average (8%) in 27 cases with no transition metal, which passed, and by 20 (24%) in 14 with one, which missed. Its 16 rates of abstraction are off threefold on average, which passed. Its 12 other rates are off twentyfold, and their changes between like cases by 106%, which missed. The worst are its only two of transition metals: Ti(NMe2)4 with NH3 is ten million times too slow, for no known reason, and Fe(CO)4 with H2, which changes spin, 20,000 times too fast. Its 20 activation energies are off by 7 kJ/mol (42%), which missed. In that order CCSD(T), which lacks that Ti case, is off by 6%, 16%, elevenfold, eightfold and 21%. Four more cases have no calculated rate. Nearly all the rates are of silanes and germanes, and none is of Mo, W, Ru, Rh or Ir, nor of an exchange between centres, a silylation, an addition to an oxo or a transfer of O.", "In 47 random cases with a rate, most of them small, a separate search from other random starts gave one over ten times higher in 1 (2%), by 300,000 times, and over ten times lower in 2.", "DFT refines only the potential's lowest saddle for a stage, unless that fails. "], "molecules": {"RhCl(PF3)": {"spin": "triplet", "other_spins_over_it_kJ_mol": {"singlet, as one determinant that mixes spins (⟨S²⟩ is 0.83 in ωB97M-V), so the pure spin's gap can be twice this": {"ωB97M-V": 23.7, "PW6B95-D3(BJ)": 21.1, "PBE0-D3(BJ)": 24.2, "r²SCAN-D4": 28.0}}, "charges_e": ["Rh +0.35"], "dipole_D": 4.16, "symmetry_number": 3}, "SiH2Cl2": {"spin": "singlet", "reacting_bonds": ["Si–H 1.47 Å, order 0.94"], "charges_e": ["Si +0.35"], "dipole_D": 1.23, "symmetry_number": 2}, "RhH(SiHCl2)Cl(PF3)": {"spin": "singlet", "reacting_bonds": ["Rh–Si 2.24 Å, order 1.07", "Rh–H 1.51 Å, order 0.91"], "charges_e": ["Rh +0.21"], "dipole_D": 2.74, "symmetry_number": 1}}, "the_parted_bond_in_the_product": "Si–H 2.57 Å, order 0.06", "reaction_enthalpy_at_298_K_kJ_mol": {"ωB97M-V": -176.7, "PW6B95-D3(BJ)": -185.7, "PBE0-D3(BJ)": -193.5, "r²SCAN-D4": -226.6, "CCSD(T)": -208.3, "range": "49.9 kJ/mol, 25% of their mean size", "signs": "agree"}, "of_which_zero_point_kJ_mol": 4.6, "reaction_entropy_at_298_K_J_mol_K": -178.8, "ωB97M-V_reaction_free_energy_at_1_bar_kJ_mol": {"100 °C": -109.2, "200 °C": -90.4, "300 °C": -71.7, "400 °C": -53.1}, "paths": [{"whole_spin": "singlet", "tries": 64, "path": "The lowest found. A lower one may exist.", "stages": [{"no_barrier": "On the potential the free reactants can fall together into the product with no barrier. ωB97X-D3(BJ) single points at 24 places on that approach, from +23 to -173 kJ/mol over those molecules in their lowest spins, show none over 4 kJ/mol, though one between two of them wouldn't show, and that functional and basis tend to bind more than ωB97M-V does."}]}, {"whole_spin": "triplet", "tries": 216, "path": "The lowest found. A lower one may exist.", "stages": [{"no_saddle_in_DFT": "On the potential the free reactants can fall together into an intermediate with both the old and the new bonds with no barrier. ωB97X-D3(BJ) single points at 19 places on that approach, from -13 to -69 kJ/mol over those molecules in their lowest spins, rise by 8 kJ/mol, so there may be a barrier of up to about that, but a search from their top found no saddle of this reaction."}, {"saddle_between": "an intermediate with both the old and the new bonds and the product, by descents in DFT", "imaginary_mode_cm-1": "336i", "enthalpy_over_the_free_reactants_at_298_K_kJ_mol": {"ωB97M-V": 49.6, "PW6B95-D3(BJ)": 34.4, "PBE0-D3(BJ)": 23.4, "r²SCAN-D4": -17.6, "range": "67.2 kJ/mol, 215% of their mean size", "signs": "differ"}, "of_which_zero_point_kJ_mol": -5.7, "entropy_at_298_K_J_mol_K": -159.4, "parting": ["Si–H 3.52 Å, order 0.00"], "forming": ["Rh–Si 2.27 Å, order 0.99", "Rh–H 1.67 Å, order 0.84"], "charge_on_the_first_reactants_atoms_e": 0.09, "spin_on_them": 1.61, "structure_Å": "Rh 0.00 0.00 0.00; Cl -0.15 -2.23 0.21; F -0.17 1.62 2.90; P 0.51 1.53 1.50; F 0.43 3.03 1.10; F 1.99 1.45 1.96; Cl -2.72 1.99 0.14; Si -2.22 0.03 0.50; H -2.98 -0.81 -0.43; H 0.67 0.38 -1.48; Cl -2.70 -0.44 2.41"}], "lowest_complexes_found": [{"what": "an intermediate with both the old and the new bonds", "enthalpy_over_the_free_reactants_at_298_K_kJ_mol": {"ωB97M-V": -50.9, "PW6B95-D3(BJ)": -56.0, "PBE0-D3(BJ)": -59.2, "r²SCAN-D4": -73.4, "range": "22.5 kJ/mol, 38% of their mean size", "signs": "agree"}, "entropy_at_298_K_J_mol_K": -152.8, "parting": ["Si–H 1.56 Å, order 0.67"], "forming": ["Rh–Si 2.51 Å, order 0.40", "Rh–H 1.81 Å, order 0.31"], "other_bonds_between_the_two": ["Rh–Cl 2.68 Å, order 0.30"], "charge_on_the_first_reactants_atoms_e": -0.09, "spin_on_them": 1.8}, {"what": "the reactants' complex", "enthalpy_over_the_free_reactants_at_298_K_kJ_mol": {"ωB97M-V": -48.9, "PW6B95-D3(BJ)": -47.9, "PBE0-D3(BJ)": -43.5, "r²SCAN-D4": -51.2, "range": "7.7 kJ/mol, 16% of their mean size", "signs": "agree"}, "entropy_at_298_K_J_mol_K": -157.5, "parting": ["Si–H 1.46 Å, order 0.96"], "forming": ["Rh–Si 3.20 Å, order 0.04", "Rh–H 3.71 Å, order 0.00"], "other_bonds_between_the_two": ["Rh–Cl 2.74 Å, order 0.24", "Rh–Cl 2.74 Å, order 0.24"], "charge_on_the_first_reactants_atoms_e": -0.18, "spin_on_them": 1.87}]}], "rates": {"whole_spin": "singlet", "no_saddle": "The methods enter only by the reaction's free energy, so their agreement says nothing of the rate's error.", "°C": [100, 200, 300, 400], "log10_rate_constant_cm3_per_molecule_and_s": {"hard spheres": [-9.6, -9.5, -9.5, -9.5]}, "ωB97M-V_log10_chance_per_collision": [0.0, 0.0, 0.0, 0.0], "ωB97M-V_limited_at_300_°C_by": "the reactants' meeting, so this is only a ceiling, and the need to line up can make the real rate far lower"}, "doubts": ["A single product has to lose its energy in collisions, so at a reactor's low pressure the rate can be far lower, or the product may fall apart in another way.", "Some of these results are doubtful; see the notes after them."], "notes_on_the_results": {"doubts": ["DFT didn't confirm the potential's lowest saddle for a stage of the triplet path, so the one given is from its next, which was up to 39 kJ/mol higher.", "A stage of the triplet path has no saddle in DFT, and its rate takes that stage to be no bottleneck.", "The rate is the singlet path's, which the reactants in their lowest spins can reach only by a change of spin. That crossing wasn't calculated, and can make it far slower.", "The triplet path, which the reactants enter with no crossing, gives a log10 rate constant of -19.2 at 300 °C in ωB97M-V, which is what would remain if they never crossed on the way in."]}, "run_times": ["search over shapes, conformers and spins, with the learned potential OrbMol-v2, 3 runs (5 to 11 atoms): 13 to 44 s each on 4 vCPUs (Intel Xeon).", "ωB97X-D3(BJ) relaxations and vibrations, and single points in four functionals, in PySCF, 2 runs (6 to 11 atoms): 1,642 to 2,927 s each on 16 vCPUs (AMD EPYC).", "ωB97X-D3(BJ) relaxations and vibrations, and single points in four functionals, in PySCF (5 atoms): 66 s on 4 vCPUs (AMD EPYC).", "search for a reaction's path, with the learned potential OrbMol-v2, 3 runs (11 atoms): 201 to 262 s each on 16 vCPUs (AMD EPYC, Intel Xeon).", "ωB97X-D3(BJ) single points along a path, in PySCF (11 atoms): 3,799 s on 16 vCPUs (AMD EPYC).", "ωB97X-D3(BJ) single points along a path, and a saddle search from its top, in PySCF (11 atoms): 13,675 s on 16 vCPUs (AMD EPYC).", "ωB97X-D3(BJ) saddle search and vibrations, and single points in four functionals, in PySCF (11 atoms): 13,350 s on 16 vCPUs (AMD EPYC).", "ωB97X-D3(BJ) relaxation of a complex, its vibrations, and single points in four functionals, in PySCF, 2 runs (11 atoms): 1,617 to 2,070 s each on 16 vCPUs (Intel Xeon).", "CCSD(T) in a triple-zeta basis, and MP2 in that and a quadruple-zeta one, in PySCF (6 atoms): 2,657 s on 16 vCPUs (AMD EPYC).", "CCSD(T) in a triple-zeta basis, and MP2 in that and a quadruple-zeta one, in PySCF (5 atoms): 63 s on 4 vCPUs (AMD EPYC).", "CCSD(T) in a triple-zeta basis, and MP2 in that and a quadruple-zeta one, in PySCF (11 atoms): 4,446 s on 32 vCPUs (AMD EPYC)."]}